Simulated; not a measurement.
{"material": "Ia-3 Gd₂O₃(110) on Cmcm CaPtO₃(110)", "family": "junctions of semiconductors and insulators", "design": {"substrate": "CaPtO3", "film": "Gd2O3", "fit": 1}, "method": "One abrupt interface between two stoichiometric slabs in vacuum, at 0 K, with the film strained to the substrate. Indices are on the axes of each space group's standard setting. Each crystal was relaxed beforehand in r²SCAN+rVV10 in VASP. The learned potential PET-MAD ranked its faces and endings, and with D3 chose the arrangement, and but for magnetic metals and some other magnets set the film's thinning and inner displacements and each slab's far face, which DFT holds as they are. r²SCAN+rVV10 in our DFT code (PAW, 480 eV, dipole correction) relaxed up to 6 Å on each side of the interface, and the same atoms of each slab alone, for up to three pairs of endings. The values are those of the pair with the highest work of separation less the cost of its two cuts, which is the potential's less what the bare slabs gain in DFT. Band edges are those of the unstrained bulk crystals in HSE06, plus any spin–orbit shift from r²SCAN in VASP, lined up by the atoms' potentials in each slab's middle, and followed to the interface along any field there.", "check_against_measurements": {"summary": "The valence offsets were compared with published measurements on 103 pairs, whatever face was measured, and the conduction offsets on 40, many of them derived from measured gaps. They were 0.91 and 0.93 eV off (root mean square). Half of the valence offsets were within 0.38 eV, but 19 missed by over 1 eV, and the worst by 3.9 eV. Sorted afterwards, those with a face that is said to be made neutral by a partly filled plane, or with a warning of a field, did no better than predicting no change, and those with a gap of over 6 eV were about 1.2 eV off. The work and the dipole are unchecked. About a fifth of the library was added after this comparison: most of its magnets, ordered alloys and semimetals, every crystal of over 24 atoms, and those with Pr, Nd or a noble gas.", "properties": {"valence offset": {"bar": "missed, with a mean error in a change of 0.92 eV, against a bar of 0.35 and 1.76 for predicting no change", "least_change_taken_as_resolved": "0.95 eV"}, "conduction offset": {"bar": "missed, with a mean error in a change of 0.70 eV, against a bar of 0.35 and 1.42 for predicting no change", "least_change_taken_as_resolved": "0.95 eV"}}}, "known_limit": "Where our DFT code holds a lanthanide's 4f shell in the core, it uses pslibrary's PAW files with an added f projector. That projector was set by agreement with VASP, so a repeat in VASP isn't wholly independent. Our DFT code often warns that a k-mesh, which is shifted off Γ, lacks the crystal's symmetry. For 107 bulk crystals with that warning, the HSE06 gaps were within 0.1 eV of VASP's. Its effect on the slabs is untested.", "warnings": ["The 4f electrons of Gd are held in the core, as for a trivalent atom, by pslibrary's PAW files with an added f projector that was set by agreement with VASP.", "Only those faces of Gd₂O₃ that have small cells were tried, so it may have one of lower energy.", "Nothing tests how far the two crystals would react in time, or whether this interface could be grown. Other faces, endings or oxygen contents can give very different values."], "caution": "Some of these results are doubtful; see the notes after them.", "substrate": {"formula": "CaPtO3", "space_group": "Cmcm", "lattice_lengths_A": [3.142, 9.849, 7.357], "face": "(110)", "cells_in_the_ending": 1, "outer_planes_before_relaxing": "O, O at 0.8 Å, Ca at 1.1 Å, Pt₂O at 1.8 Å (the cut goes through a plane of O₂, and leaves it partly filled, with O)", "on_the_relaxed_bare_face": "each element's outermost atom lies at a depth of 0.0 Å for O, 0.6 Å for Ca and 1.6 Å for Pt", "hse06_gap_eV": 3.11, "r2scan_rvv10_gap_without_spin_orbit_coupling_eV": 1.64, "spin_orbit_coupling_included": true, "bare_ionisation_energy_eV": 6.76, "bare_electron_affinity_eV": 3.65}, "film": {"formula": "Gd2O3", "space_group": "Ia-3", "lattice_lengths_A": [10.717, 10.717, 10.717], "face": "(110)", "cells_in_the_ending": 1, "outer_planes_before_relaxing": "GdO₃, Gd₃O₂ at 0.4 Å, O at 0.6 Å, Gd₃O₃ at 2.1 Å", "on_the_relaxed_bare_face": "each element's outermost atom lies at a depth of 0.0 Å for O and 0.1 Å for Gd", "note": "The lattice lengths are the unstrained crystal's, and the bare levels the strained film's.", "hse06_gap_eV": 5.39, "r2scan_rvv10_gap_without_spin_orbit_coupling_eV": 4.34, "spin_orbit_coupling_included": true, "bare_ionisation_energy_eV": 5.86, "bare_electron_affinity_eV": 0.47}, "fit": "1 cell of Gd₂O₃(110) on 2 of CaPtO₃(110), with [1-1-1] along [1-1-2], in 76.1 Å² and 260 atoms; the film is strained by −2.9% and −3.5% in the plane and +2.8% along its normal", "values": {"valence_offset_eV": -1.14, "conduction_offset_eV": 1.15, "work_of_separation_J_per_m2": 2.2, "shortest_distance_across_A": 2.02, "interface_dipole_eV": -2.04, "alignment": "straddling (type I), with the lower conduction edge in CaPtO₃ and the higher valence edge in CaPtO₃"}, "standard_errors": {}, "definitions": {"valence_offset_eV": "The film's valence edge less the substrate's.", "conduction_offset_eV": "The film's conduction edge less the substrate's.", "work_of_separation_J_per_m2": "The energy to part the interface into two relaxed slabs, with the film still strained.", "shortest_distance_across_A": "The shortest distance between an atom of the substrate and one of the film.", "interface_dipole_eV": "How far joining raises the film's levels against the substrate's, from where a common vacuum level puts them."}, "search": ["the learned potential PET-MAD, with D3's dispersion, relaxed 96 placings of 4 pairs of endings, and has a work of separation of 2.18 J/m² for this one", "CaPtO₃ ends, before relaxing and in one cell of its face, in O, O at 0.8 Å, Ca at 1.1 Å, Pt₂O at 1.8 Å (the cut goes through a plane of O₂, and leaves it partly filled, with O)", "Gd₂O₃ ends, before relaxing and in one cell of its face, in GdO₃, Gd₃O₂ at 0.4 Å, O at 0.6 Å, Gd₃O₃ at 2.1 Å", "the potential has no spin, and was given Y in place of Gd"], "other_endings": ["in the same DFT with Gd₂O₃ ending in Gd₃O₃, GdO₃ at 0.4 Å, GdO₃ at 1.9 Å, Gd₃O₂ at 2.2 Å, which ranks 0.54 J/m² behind: valence offset +0.08 eV, conduction offset +2.37 eV, dipole −1.06 eV and work of separation 1.65 J/m², with a bare ionisation energy of 5.62 eV for Gd₂O₃ and O–Ca nearest across (its joined cell's furthest atom, of Ca, moved 1.15 Å; less sure, for states deep in a bare slab's gap)", "in the same DFT with CaPtO₃ ending in O₂, Ca at 0.4 Å, Pt₂O at 1.0 Å, O at 1.4 Å, which ranks 0.56 J/m² behind: valence offset −0.14 eV, conduction offset +2.14 eV, dipole −0.56 eV and work of separation 1.47 J/m², with a bare ionisation energy of 6.28 eV for CaPtO₃ and O–Ca nearest across (its joined cell's furthest atom, of Ca, moved 0.39 Å; less sure, for states deep in a bare slab's gap)"], "bonding": "shortest distance across 2.02 Å (O–Pt, the film's atom first); contacts within 1.17 times their covalent radii and 0.7 Å of both atoms' shortest: O–Pt 5.3 per nm² at 2.02–2.26 Å, Gd–O 14.5 per nm² at 2.21–2.86 Å, O–Ca 6.6 per nm² at 2.28–2.59 Å", "structure": {"cell_A": [[5.169, 7.357, 0.0], [-5.169, 7.357, 0.0], [0.0, 0.0, 56.0]], "symbols": "O O Ca O Pt Pt O Ca O O O O Ca O Pt Pt O Ca O O O O Ca O Pt Pt O Ca O O O O Ca O Pt Pt O Ca O O O O Ca O Pt Pt O Ca O O O O Ca O Pt Pt O Ca O O O O Ca O Pt Pt O Ca O O O O Ca O Pt Pt O Ca O O O O Ca O Pt Pt O Ca O O O O Ca O Pt Pt O Ca O O O O Ca O Pt Pt O Ca O O O O Ca O Pt Pt O Ca O O O O Ca O Pt Pt O Ca O O O O Ca O Pt Pt O Ca O O O O Ca O Pt Pt O Ca O O O O Ca O Pt Pt O Ca O O Gd O O O Gd Gd O O O Gd O Gd O O Gd Gd O O Gd O Gd O O O Gd Gd O O O Gd O Gd O O Gd Gd O O Gd O Gd O O O Gd Gd O O O Gd O Gd O O Gd Gd O O Gd O Gd O O O Gd Gd O O O Gd O Gd O O Gd Gd O O Gd O Gd O O O Gd Gd O O O Gd O Gd O O Gd Gd O O Gd O", "substrate_atoms": 160, "positions_from_the_learned_potential_A": [[-4.44, 8.29, 6.8], [-2.02, 11.68, 7.35], [-0.85, 9.76, 7.47], [0.85, 5.71, 8.05], [1.64, 3.95, 8.48], [-3.74, 7.62, 8.42], [-2.79, 9.37, 8.59], [-1.16, 12.95, 9.07], [-0.15, 7.7, 9.62], [-0.16, 10.77, 9.54], [2.26, 7.03, 10.32], [2.22, 3.99, 10.39], [-1.78, 9.19, 10.65], [-0.2, 12.87, 11.18], [0.55, 3.67, 11.45], [-4.59, 7.35, 11.46], [-3.83, 9.19, 11.69], [2.92, 5.55, 12.16], [-1.13, 7.7, 12.56], [-1.13, 10.69, 12.56], [1.29, 7.01, 13.33], [1.29, 4.03, 13.33], [-2.73, 9.2, 13.7], [-1.17, 12.87, 14.19], [-0.39, 11.04, 14.44], [-0.39, 7.36, 14.44], [0.38, 1.84, 14.69], [1.94, 5.52, 15.18], [-2.08, 7.7, 15.55], [-2.08, 10.69, 15.55], [0.34, 7.01, 16.32], [0.34, 4.03, 16.32], [-3.68, 9.2, 16.69], [3.04, 5.52, 17.18], [-1.35, 11.04, 17.43], [-1.35, 7.36, 17.43], [-0.57, 9.2, 17.68], [0.99, 5.52, 18.18], [-3.04, 7.7, 18.54], [2.13, 3.33, 18.54], [4.55, 7.01, 19.32], [-0.62, 11.38, 19.32], [0.53, 1.84, 19.68], [2.09, 5.52, 20.18], [-2.3, 11.04, 20.43], [-2.3, 7.36, 20.43], [-1.52, 9.2, 20.68], [0.03, 5.52, 21.17], [-3.99, 7.7, 21.54], [1.18, 3.33, 21.54], [3.6, 7.01, 22.31], [-1.57, 11.38, 22.31], [-0.42, 9.2, 22.68], [1.13, 5.52, 23.17], [1.91, 3.68, 23.42], [-3.26, 7.36, 23.42], [-2.48, 9.2, 23.67], [-0.92, 12.87, 24.16], [0.22, 0.35, 24.53], [0.22, 3.33, 24.53], [2.63, 7.02, 25.31], [2.63, 4.01, 25.31], [-1.39, 9.2, 25.69], [0.18, 5.53, 26.17], [0.94, 3.68, 26.4], [-4.23, 7.34, 26.38], [-3.47, 9.19, 26.65], [3.3, 5.52, 27.19], [-0.69, 7.71, 27.63], [-0.67, 10.71, 27.51], [1.72, 7.01, 28.29], [1.63, 4.01, 28.26], [-2.48, 8.99, 28.7], [-0.75, 12.87, 29.27], [-0.06, 3.72, 29.4], [-5.12, 7.36, 29.36], [0.67, 1.88, 29.75], [2.25, 5.2, 30.13], [-1.71, 10.5, 29.98], [1.09, 6.96, 31.29], [0.73, 8.29, 6.8], [-2.02, 4.32, 7.35], [-0.85, 2.4, 7.47], [0.85, 13.07, 8.05], [1.64, 11.31, 8.48], [1.43, 7.62, 8.42], [2.38, 9.37, 8.59], [-1.16, 5.6, 9.07], [-0.15, 0.35, 9.62], [-0.16, 3.42, 9.54], [-2.91, 7.03, 10.32], [2.22, 11.35, 10.39], [3.39, 9.19, 10.65], [-0.2, 5.51, 11.18], [0.55, 11.03, 11.45], [0.58, 7.35, 11.46], [1.34, 9.19, 11.69], [-2.25, 5.55, 12.16], [4.04, 7.7, 12.56], [-1.13, 3.33, 12.56], [-3.88, 7.01, 13.33], [1.29, 11.38, 13.33], [2.44, 9.2, 13.7], [-1.17, 5.52, 14.19], [-0.39, 3.68, 14.44], [4.77, 7.36, 14.44], [0.38, 9.2, 14.69], [-3.23, 5.52, 15.18], [3.09, 7.7, 15.55], [-2.08, 3.33, 15.55], [-4.83, 7.01, 16.32], [0.34, 11.38, 16.32], [1.49, 9.2, 16.69], [-2.13, 5.52, 17.18], [-1.35, 3.68, 17.43], [3.82, 7.36, 17.43], [-0.57, 1.84, 17.68], [0.99, 12.87, 18.18], [2.13, 7.7, 18.54], [2.13, 10.69, 18.54], [-0.62, 7.01, 19.32], [-0.62, 4.03, 19.32], [0.53, 9.2, 19.68], [-3.08, 5.52, 20.18], [-2.3, 3.68, 20.43], [2.86, 7.36, 20.43], [3.64, 9.2, 20.68], [0.03, 12.87, 21.17], [1.18, 7.7, 21.54], [1.18, 10.69, 21.54], [-1.57, 7.01, 22.31], [-1.57, 4.03, 22.31], [-0.42, 1.84, 22.68], [1.13, 12.87, 23.17], [1.91, 11.04, 23.42], [1.91, 7.36, 23.42], [2.69, 9.2, 23.67], [-0.92, 5.52, 24.16], [0.22, 7.7, 24.53], [0.22, 10.69, 24.53], [-2.52, 7.02, 25.3], [-2.5, 4.02, 25.29], [3.76, 9.2, 25.7], [0.18, 12.86, 26.16], [0.99, 11.04, 26.39], [0.96, 7.37, 26.43], [1.73, 9.2, 26.72], [-1.83, 5.55, 27.19], [4.42, 7.68, 27.5], [-0.74, 3.38, 27.54], [-3.48, 6.93, 28.23], [1.77, 11.38, 28.23], [2.71, 9.16, 28.81], [-0.79, 5.58, 29.38], [0.05, 11.02, 29.34], [0.14, 7.4, 29.51], [0.75, 9.23, 29.93], [-3.04, 5.35, 30.06], [-1.78, 3.42, 30.42], [-4.09, 7.04, 31.09], [1.74, 11.07, 49.18], [-2.62, 9.73, 49.2], [3.29, 5.85, 49.18], [0.48, 9.31, 49.15], [2.01, 7.69, 48.97], [-3.22, 7.72, 48.93], [0.51, 6.19, 48.8], [3.24, 9.65, 48.86], [-2.51, 5.69, 49.01], [1.72, 4.33, 48.76], [-4.78, 7.66, 47.5], [-0.93, 9.75, 47.55], [0.6, 11.53, 47.41], [0.1, 3.87, 47.23], [-0.95, 5.82, 47.27], [-0.93, 13.23, 47.2], [-1.99, 7.84, 47.14], [2.74, 7.55, 46.9], [-0.96, 1.99, 46.9], [-2.27, 11.47, 46.88], [-3.53, 7.47, 45.5], [0.47, 6.08, 45.43], [-0.02, 9.44, 45.44], [-2.3, 5.55, 45.37], [1.27, 11.37, 45.26], [1.32, 4.04, 45.26], [2.87, 9.86, 45.16], [0.04, 13.33, 45.11], [0.51, 1.96, 45.09], [1.61, 7.92, 45.01], [-2.28, 11.33, 43.69], [-0.99, 6.07, 43.62], [-2.48, 7.85, 43.59], [3.18, 7.55, 43.45], [-0.95, 9.54, 43.37], [-0.95, 2.18, 43.37], [0.08, 4.17, 43.28], [0.57, 11.23, 43.14], [-0.92, 13.01, 43.11], [0.37, 7.75, 43.04], [1.63, 3.81, 41.68], [2.77, 9.75, 41.58], [-1.92, 5.76, 41.56], [0.38, 1.88, 41.52], [-3.18, 7.7, 41.42], [1.93, 7.7, 41.42], [0.38, 13.53, 41.32], [-1.91, 9.64, 41.28], [2.78, 5.65, 41.26], [1.62, 11.59, 41.16], [0.38, 7.65, 39.79], [-0.93, 2.39, 39.73], [0.58, 4.16, 39.7], [0.08, 11.23, 39.55], [-0.95, 13.21, 39.47], [-0.95, 5.86, 39.47], [3.18, 7.84, 39.39], [-2.48, 7.55, 39.25], [-0.98, 9.33, 39.21], [-2.29, 4.06, 39.15], [1.64, 7.48, 37.78], [0.48, 13.42, 37.68], [0.0, 2.07, 37.66], [2.88, 5.54, 37.62], [1.27, 4.01, 37.52], [1.33, 11.37, 37.52], [-2.28, 9.84, 37.43], [0.02, 5.96, 37.39], [0.49, 9.32, 37.36], [-3.54, 7.91, 37.26], [-2.34, 3.95, 35.84], [4.17, 6.1, 35.9], [2.65, 7.91, 35.81], [-1.99, 7.53, 35.65], [-0.95, 2.13, 35.54], [-0.93, 9.51, 35.57], [0.03, 11.54, 35.45], [0.56, 3.81, 35.39], [-0.95, 5.62, 35.41], [-4.73, 7.73, 35.51], [1.61, 11.18, 33.83], [-2.44, 9.58, 33.67], [3.14, 5.87, 33.99], [0.39, 9.27, 33.74], [1.99, 7.74, 33.61], [-3.4, 7.66, 33.79], [0.38, 6.11, 33.75], [3.16, 9.78, 33.45], [-2.45, 5.71, 33.36], [1.77, 4.27, 33.51], [4.82, 7.83, 33.19], [-0.92, 9.75, 31.86], [0.66, 11.47, 31.45], [0.52, 4.03, 31.46], [-0.71, 5.89, 31.89], [-0.65, 13.37, 31.99], [-1.43, 7.73, 30.8], [3.62, 7.66, 30.56], [-0.62, 2.01, 31.71], [-1.96, 11.71, 32.0]], "relaxed_positions_A": [[-4.44, 8.29, 6.8], [-2.02, 11.68, 7.35], [-0.85, 9.76, 7.47], [0.85, 5.71, 8.05], [1.64, 3.95, 8.48], [-3.74, 7.62, 8.42], [-2.79, 9.37, 8.59], [-1.16, 12.95, 9.07], [-0.15, 7.7, 9.62], [-0.16, 10.77, 9.54], [2.26, 7.03, 10.32], [2.22, 3.99, 10.39], [-1.78, 9.19, 10.65], [-0.2, 12.87, 11.18], [0.55, 3.67, 11.45], [-4.59, 7.35, 11.46], [-3.83, 9.19, 11.69], [2.92, 5.55, 12.16], [-1.13, 7.7, 12.56], [-1.13, 10.69, 12.56], [1.29, 7.01, 13.33], [1.29, 4.03, 13.33], [-2.73, 9.2, 13.7], [-1.17, 12.87, 14.19], [-0.39, 11.04, 14.44], [-0.39, 7.36, 14.44], [0.38, 1.84, 14.69], [1.94, 5.52, 15.18], [-2.08, 7.7, 15.55], [-2.08, 10.69, 15.55], [0.34, 7.01, 16.32], [0.34, 4.03, 16.32], [-3.68, 9.2, 16.69], [3.04, 5.52, 17.18], [-1.35, 11.04, 17.43], [-1.35, 7.36, 17.43], [-0.57, 9.2, 17.68], [0.99, 5.52, 18.18], [-3.04, 7.7, 18.54], [2.13, 3.33, 18.54], [4.55, 7.01, 19.32], [-0.62, 11.38, 19.32], [0.53, 1.84, 19.68], [2.09, 5.52, 20.18], [-2.3, 11.04, 20.43], [-2.3, 7.36, 20.43], [-1.52, 9.2, 20.68], [0.03, 5.52, 21.17], [-3.99, 7.7, 21.54], [1.18, 3.33, 21.54], [3.6, 7.01, 22.31], [-1.57, 11.38, 22.31], [-0.42, 9.2, 22.68], [1.13, 5.52, 23.17], [1.91, 3.68, 23.42], [-3.26, 7.36, 23.42], [-2.48, 9.2, 23.67], [-0.92, 12.87, 24.16], [0.22, 0.35, 24.53], [0.22, 3.33, 24.53], [2.63, 7.01, 25.3], [2.63, 4.03, 25.31], [-1.39, 9.2, 25.68], [0.18, 5.53, 26.17], [0.94, 3.69, 26.4], [-4.22, 7.35, 26.38], [-3.46, 9.2, 26.65], [3.3, 5.52, 27.18], [-0.69, 7.72, 27.6], [-0.65, 10.71, 27.49], [1.74, 7.02, 28.28], [1.63, 4.05, 28.24], [-2.46, 8.96, 28.69], [-0.74, 12.88, 29.29], [-0.07, 3.73, 29.38], [-5.12, 7.38, 29.36], [0.68, 1.9, 29.69], [2.25, 5.19, 30.1], [-1.69, 10.5, 29.93], [1.08, 6.98, 31.27], [0.73, 8.29, 6.8], [-2.02, 4.32, 7.35], [-0.85, 2.4, 7.47], [0.85, 13.07, 8.05], [1.64, 11.31, 8.48], [1.43, 7.62, 8.42], [2.38, 9.37, 8.59], [-1.16, 5.6, 9.07], [-0.15, 0.35, 9.62], [-0.16, 3.42, 9.54], [-2.91, 7.03, 10.32], [2.22, 11.35, 10.39], [3.39, 9.19, 10.65], [-0.2, 5.51, 11.18], [0.55, 11.03, 11.45], [0.58, 7.35, 11.46], [1.34, 9.19, 11.69], [-2.25, 5.55, 12.16], [4.04, 7.7, 12.56], [-1.13, 3.33, 12.56], [-3.88, 7.01, 13.33], [1.29, 11.38, 13.33], [2.44, 9.2, 13.7], [-1.17, 5.52, 14.19], [-0.39, 3.68, 14.44], [4.77, 7.36, 14.44], [0.38, 9.2, 14.69], [-3.23, 5.52, 15.18], [3.09, 7.7, 15.55], [-2.08, 3.33, 15.55], [-4.83, 7.01, 16.32], [0.34, 11.38, 16.32], [1.49, 9.2, 16.69], [-2.13, 5.52, 17.18], [-1.35, 3.68, 17.43], [3.82, 7.36, 17.43], [-0.57, 1.84, 17.68], [0.99, 12.87, 18.18], [2.13, 7.7, 18.54], [2.13, 10.69, 18.54], [-0.62, 7.01, 19.32], [-0.62, 4.03, 19.32], [0.53, 9.2, 19.68], [-3.08, 5.52, 20.18], [-2.3, 3.68, 20.43], [2.86, 7.36, 20.43], [3.64, 9.2, 20.68], [0.03, 12.87, 21.17], [1.18, 7.7, 21.54], [1.18, 10.69, 21.54], [-1.57, 7.01, 22.31], [-1.57, 4.03, 22.31], [-0.42, 1.84, 22.68], [1.13, 12.87, 23.17], [1.91, 11.04, 23.42], [1.91, 7.36, 23.42], [2.69, 9.2, 23.67], [-0.92, 5.52, 24.16], [0.22, 7.7, 24.53], [0.22, 10.69, 24.53], [-2.53, 7.01, 25.3], [-2.5, 4.03, 25.28], [3.77, 9.2, 25.69], [0.18, 12.87, 26.16], [1.0, 11.05, 26.39], [0.97, 7.37, 26.42], [1.74, 9.2, 26.71], [-1.83, 5.55, 27.18], [4.42, 7.68, 27.49], [-0.74, 3.38, 27.52], [-3.48, 6.93, 28.23], [1.79, 11.4, 28.23], [2.74, 9.17, 28.78], [-0.79, 5.6, 29.35], [0.07, 11.02, 29.33], [0.14, 7.41, 29.49], [0.77, 9.24, 29.89], [-3.05, 5.39, 30.05], [-1.77, 3.43, 30.41], [-4.11, 7.12, 31.11], [1.73, 11.06, 49.31], [-2.62, 9.71, 49.32], [3.29, 5.83, 49.3], [0.47, 9.29, 49.28], [2.01, 7.67, 49.09], [-3.22, 7.7, 49.05], [0.51, 6.17, 48.92], [3.24, 9.64, 48.99], [-2.51, 5.67, 49.13], [1.71, 4.31, 48.88], [-4.78, 7.64, 47.63], [-0.93, 9.73, 47.67], [0.59, 11.51, 47.53], [0.1, 3.85, 47.35], [-0.95, 5.81, 47.39], [-0.94, 13.21, 47.32], [-2.0, 7.82, 47.26], [2.73, 7.54, 47.02], [-0.97, 1.97, 47.02], [-2.28, 11.45, 47.0], [-3.53, 7.45, 45.62], [0.46, 6.06, 45.55], [-0.02, 9.43, 45.57], [-2.31, 5.53, 45.49], [1.27, 11.36, 45.38], [1.32, 4.02, 45.39], [2.87, 9.84, 45.28], [0.03, 13.31, 45.24], [0.5, 1.94, 45.22], [1.6, 7.9, 45.13], [-2.28, 11.31, 43.81], [-0.99, 6.05, 43.74], [-2.48, 7.83, 43.71], [3.18, 7.53, 43.57], [-0.96, 9.52, 43.49], [-0.96, 2.16, 43.49], [0.08, 4.15, 43.4], [0.57, 11.21, 43.27], [-0.92, 12.99, 43.23], [0.37, 7.73, 43.17], [1.63, 3.79, 41.8], [2.77, 9.73, 41.7], [-1.93, 5.74, 41.68], [0.37, 1.86, 41.64], [-3.19, 7.69, 41.54], [1.93, 7.68, 41.54], [0.38, 13.51, 41.44], [-1.91, 9.62, 41.4], [2.78, 5.64, 41.39], [1.62, 11.57, 41.28], [0.38, 7.63, 39.92], [-0.93, 2.37, 39.85], [0.57, 4.14, 39.82], [0.07, 11.21, 39.67], [-0.96, 13.2, 39.59], [-0.96, 5.84, 39.59], [3.18, 7.82, 39.51], [-2.49, 7.53, 39.37], [-0.99, 9.31, 39.33], [-2.29, 4.04, 39.27], [1.64, 7.46, 37.91], [0.48, 13.4, 37.8], [-0.0, 2.05, 37.78], [2.88, 5.53, 37.74], [1.27, 3.99, 37.65], [1.33, 11.35, 37.64], [-2.29, 9.82, 37.55], [0.01, 5.94, 37.51], [0.49, 9.3, 37.48], [-3.54, 7.89, 37.39], [-2.34, 3.95, 35.91], [4.15, 6.07, 35.98], [2.6, 7.89, 35.84], [-2.02, 7.52, 35.72], [-0.96, 2.12, 35.57], [-0.92, 9.48, 35.64], [0.05, 11.51, 35.55], [0.59, 3.8, 35.48], [-0.92, 5.61, 35.47], [-4.74, 7.69, 35.59], [1.6, 11.19, 33.88], [-2.42, 9.55, 33.69], [3.16, 5.79, 34.03], [0.41, 9.25, 33.78], [2.05, 7.73, 33.59], [-3.42, 7.64, 33.84], [0.39, 6.1, 33.76], [3.22, 9.84, 33.47], [-2.44, 5.72, 33.4], [1.74, 4.23, 33.52], [4.71, 7.81, 33.28], [-0.89, 9.72, 31.85], [0.69, 11.47, 31.45], [0.55, 4.04, 31.4], [-0.73, 5.87, 31.88], [-0.66, 13.33, 32.0], [-1.45, 7.73, 30.73], [3.61, 7.66, 30.56], [-0.56, 1.99, 31.7], [-1.97, 11.66, 31.98]], "largest_force_eV_per_A": 0.066}, "notes_on_the_results": {"warnings": ["Alone, the slab of CaPtO₃ has states deep in its gap, as a face that isn't fully reconstructed does. Its bare levels, the dipole and the work may therefore be far from a real surface's, and so may the line-up where the crystals hardly bond.", "In the slab of Gd₂O₃, the elements' potentials have shifted from the bulk's by amounts that differ by 0.27 eV, and their mean places its edges.", "The joined cell has rearranged, moving an atom of O in Gd₂O₃ by 1.4 Å, and another search could end elsewhere."]}, "run_times": ["structure search with the learned potential PET-MAD and D3 (260 atoms): 1,291 s on 16 vCPUs (AMD EPYC).", "r²SCAN+rVV10 potentials and edges of a bulk crystal in our DFT code (10 atoms): 5 s on 16 vCPUs (AMD EPYC).", "HSE06 band edges of a bulk crystal in our DFT code (10 atoms): 6 s on 16 vCPUs (AMD EPYC).", "r²SCAN+rVV10 potentials and edges of a bulk crystal in our DFT code (40 atoms): 15 s on 16 vCPUs (AMD EPYC).", "HSE06 band edges of a bulk crystal in our DFT code (40 atoms): 206 s on 60 vCPUs (AMD EPYC).", "r²SCAN+rVV10 relaxation of a slab in our DFT code, 8 runs (100 to 260 atoms): 234 to 25,352 s each on 16 vCPUs (AMD EPYC, Intel Xeon).", "r²SCAN+rVV10 single point of a slab in our DFT code, 3 runs (260 atoms): 1,630 to 5,207 s each on 60 vCPUs (AMD EPYC, Intel Xeon).", "r²SCAN+rVV10 relaxation of a slab in our DFT code, 2 runs (160 atoms): 125 to 469 s each on 16 vCPUs (AMD EPYC, Intel Xeon).", "r²SCAN+rVV10 single point of a slab in our DFT code, 2 runs (160 atoms): 153 to 173 s each on 16 vCPUs (AMD EPYC).", "r²SCAN+rVV10 single point of a slab in our DFT code, 2 runs (100 atoms): 187 to 233 s each on 16 vCPUs (AMD EPYC)."]}